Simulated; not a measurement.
{"material": "P4/nmm ZrSiSe(001) on Pmn2₁ Cu₂ZnSiS₄(010)", "family": "metals on semiconductors and insulators", "design": {"substrate": "Cu2ZnSiS4", "film": "ZrSiSe", "fit": 1}, "method": "One abrupt interface between two stoichiometric slabs in vacuum, at 0 K, with the film strained to the substrate. Indices are on the axes of each space group's standard setting. Each crystal was relaxed beforehand in r²SCAN+rVV10 in VASP. The learned potential PET-MAD ranked its faces and endings, and with D3 chose the arrangement, and but for magnetic metals and some other magnets set the film's thinning and inner displacements and each slab's far face, which DFT holds as they are. r²SCAN+rVV10 in our DFT code (PAW, 480 eV, dipole correction) relaxed up to 6 Å on each side of the interface, and the same atoms of each slab alone, for up to three pairs of endings. The values are those of the pair with the highest work of separation less the cost of its two cuts, which is the potential's less what the bare slabs gain in DFT. Band edges are those of the unstrained bulk crystals in HSE06, plus any spin–orbit shift from r²SCAN in VASP, lined up by the atoms' potentials in each slab's middle, and followed to the interface along any field there.", "check_against_measurements": {"summary": "The barriers were compared with published measurements on 249 pairs, whatever face was measured and with a pair's two barriers related by its measured gap, and were 0.45 eV off for electrons and 0.53 for holes (root mean square), with the largest misses on wide gaps. Their differences between two substrates under one metal beat predicting none, though for electrons only narrowly without the gaps of over 5 eV, but those between two metals on one substrate didn't: they were 0.44 eV off against 0.38, though 70% of those measured at 0.2 eV or more had the right sign. The works were compared with those of 62 pairs, mostly from liquid drops on ceramics or glass and then raised by 28% (the median by which the solid metals' calculated surface energies exceed their liquids' measured surface tensions), and were 0.76 J/m² too high on average, most of all on nitrides, SiC and diamond, and their differences were worse than predicting none (1.04 against 0.54 J/m²). The dipole is unchecked. Where two metals' barriers were calculated to differ by 0.65 eV or more, the measured difference was typically a third of that, so a ranking of metals is the calculation's, and may not hold in real contacts. The 25 electron barriers that were calculated at 0.6 eV or less, with 1.5 eV or more for holes, were 0.5 eV too low on average. About a fifth of the library was added after this comparison: most of its magnets, ordered alloys and semimetals, every crystal of over 24 atoms, and those with Pr, Nd or a noble gas. Eleven electron barriers with those metals, seven of them Cr's, were then 0.77 eV off, or 0.43 without Cr on BN, which was 2.2 eV too low. Three more were stopped unfinished.", "properties": {"electron barrier": {"bar": "missed, with an error in a change of substrate of 0.63 eV, against a bar of 0.40 and 1.31 for predicting no change", "least_change_taken_as_resolved": "0.65 eV"}, "hole barrier": {"bar": "missed, with an error in a change of substrate of 0.80 eV, against a bar of 0.40 and 1.71 for predicting no change", "least_change_taken_as_resolved": "0.8 eV"}}, "failed": {"a barrier's change between two metals on one substrate": "an error of 0.44 eV, against a bar of 0.40 and 0.38 for predicting no change", "work of separation": "an error in a change of 1.04 J/m², against a bar of 0.45 and 0.54 for predicting no change"}}, "known_limit": "Against measurements of liquid metals on crystals with a gap, this method's works of separation did worse than predicting no change. They are those of ideal, clean faces, and can be many times the measured ones, above all on diamond, SiC and nitrides.", "warnings": ["Nothing tests how far the two crystals would react in time, or whether this interface could be grown. Other faces, endings or oxygen contents can give very different values."], "caution": "Some of these results are doubtful; see the notes after them.", "substrate": {"formula": "Cu2ZnSiS4", "space_group": "Pmn2_1", "lattice_lengths_A": [7.283, 6.384, 6.099], "face": "(010)", "cells_in_the_ending": 1, "outer_planes_before_relaxing": "Cu₂S₂, ZnSiS₂ at 1.1 Å", "on_the_relaxed_bare_face": "each element's outermost atom lies at a depth of 0.0 Å for S, 0.7 Å for Cu, 1.1 Å for Si and 1.2 Å for Zn", "hse06_gap_eV": 2.7, "r2scan_rvv10_gap_without_spin_orbit_coupling_eV": 1.81, "spin_orbit_coupling_included": true, "bare_ionisation_energy_eV": 5.8, "bare_electron_affinity_eV": 3.1}, "film": {"formula": "ZrSiSe", "space_group": "P4/nmm", "lattice_lengths_A": [3.61, 3.61, 8.538], "face": "(001)", "cells_in_the_ending": 1, "outer_planes_before_relaxing": "Se, Zr at 1.0 Å", "on_the_relaxed_bare_face": "each element's outermost atom lies at a depth of 0.0 Å for Se, 1.1 Å for Zr and 3.2 Å for Si", "note": "The lattice lengths are the unstrained crystal's, and the bare levels the strained film's.", "bare_work_function_eV": 4.91}, "fit": "10 cells of ZrSiSe(001) on 3 of Cu₂ZnSiS₄(010), with [100] along [100], in 133.2 Å² and 264 atoms; the film is strained by +1.4% and +0.9% in the plane and −1.3% along its normal", "values": {"electron_barrier_eV": 1.63, "hole_barrier_eV": 1.07, "work_of_separation_J_per_m2": 0.33, "shortest_distance_across_A": 3.41, "interface_dipole_eV": 0.18}, "standard_errors": {}, "definitions": {"electron_barrier_eV": "The substrate's conduction edge less the Fermi level.", "hole_barrier_eV": "The Fermi level less the substrate's valence edge.", "work_of_separation_J_per_m2": "The energy to part the interface into two relaxed slabs, with the film still strained.", "shortest_distance_across_A": "The shortest distance between an atom of the substrate and one of the film.", "interface_dipole_eV": "How far joining raises the film's levels against the substrate's, from where a common vacuum level puts them."}, "search": ["the learned potential PET-MAD, with D3's dispersion, relaxed 32 placings, and has a work of separation of 0.35 J/m² for this one", "Cu₂ZnSiS₄ ends, before relaxing and in one cell of its face, in Cu₂S₂, ZnSiS₂ at 1.1 Å", "ZrSiSe ends, before relaxing and in one cell of its face, in Se, Zr at 1.0 Å"], "other_endings": [], "bonding": "shortest distance across 3.41 Å (Se–S, the film's atom first); contacts within 1.17 times their covalent radii and 0.7 Å of both atoms' shortest: none", "structure": {"cell_A": [[0.0, 7.283, 0.0], [-18.296, 0.0, 0.0], [0.0, 0.0, 48.0]], "symbols": "S S Cu Cu S Si Zn S S Zn Si S Cu Cu S S S S Cu Cu S Si Zn S S Zn Si S Cu Cu S S S S Cu Cu S Si Zn S S Zn Si S Cu Cu S S S S Cu Cu S Si Zn S S Zn Si S Cu Cu S S S S Cu Cu S Si Zn S S Zn Si S Cu Cu S S S S Cu Cu S Si Zn S S Zn Si S Cu Cu S S S S Cu Cu S Si Zn S S Zn Si S Cu Cu S S S S Cu Cu S Si Zn S S Zn Si S Cu Cu S S S S Cu Cu S Si Zn S S Zn Si S Cu Cu S S Se Zr Si Si Zr Se Se Zr Si Si Zr Se Se Zr Si Si Zr Se Se Zr Si Si Zr Se Se Zr Si Si Zr Se Se Zr Si Si Zr Se Se Zr Si Si Zr Se Se Zr Si Si Zr Se Se Zr Si Si Zr Se Se Zr Si Si Zr Se Se Zr Si Si Zr Se Se Zr Si Si Zr Se Se Zr Si Si Zr Se Se Zr Si Si Zr Se Se Zr Si Si Zr Se Se Zr Si Si Zr Se Se Zr Si Si Zr Se Se Zr Si Si Zr Se Se Zr Si Si Zr Se Se Zr Si Si Zr Se", "substrate_atoms": 144, "positions_from_the_learned_potential_A": [[-11.49, 1.73, 6.59], [-11.48, 5.56, 6.59], [-9.41, 1.82, 7.28], [-9.41, 5.46, 7.28], [-8.18, 7.28, 7.61], [-12.12, 0.0, 7.67], [-12.06, 3.65, 7.81], [-8.34, 3.64, 7.95], [-11.44, 0.0, 9.72], [-9.1, 0.0, 9.77], [-9.1, 3.64, 9.95], [-11.24, 3.64, 9.99], [-6.1, 1.79, 10.91], [-6.1, 5.5, 10.91], [-8.37, 1.9, 10.97], [-8.37, 5.39, 10.97], [-11.43, 1.73, 13.07], [-11.43, 5.55, 13.07], [-9.17, 1.84, 13.11], [-9.17, 5.44, 13.11], [-8.19, 0.0, 14.05], [-12.15, 0.0, 14.12], [-12.16, 3.64, 14.23], [-8.4, 3.64, 14.28], [-11.44, 0.0, 16.13], [-9.11, 0.0, 16.18], [-9.1, 3.64, 16.3], [-11.24, 3.64, 16.36], [-6.12, 1.8, 17.3], [-6.12, 5.48, 17.3], [-8.38, 1.91, 17.34], [-8.38, 5.37, 17.34], [-11.43, 1.74, 19.47], [-11.43, 5.54, 19.47], [-9.16, 1.84, 19.5], [-9.16, 5.43, 19.5], [-8.2, 7.28, 20.44], [-12.15, 7.28, 20.5], [-12.13, 3.64, 20.69], [-8.41, 3.64, 20.69], [-11.41, 7.28, 22.52], [-9.04, 0.0, 22.61], [-9.06, 3.64, 22.75], [-11.23, 3.64, 22.85], [-6.27, 1.81, 23.29], [-6.27, 5.44, 23.25], [-8.39, 1.91, 23.8], [-8.38, 5.38, 23.79], [-5.39, 1.73, 6.59], [-5.38, 5.56, 6.59], [-3.31, 1.82, 7.28], [-3.31, 5.46, 7.28], [-2.08, 7.28, 7.61], [-6.02, 0.0, 7.67], [-5.96, 3.65, 7.81], [-2.25, 3.64, 7.95], [-5.34, 0.0, 9.72], [-3.0, 0.0, 9.77], [-3.0, 3.64, 9.95], [-5.14, 3.64, 9.99], [-0.01, 1.79, 10.91], [-0.01, 5.5, 10.91], [-2.27, 1.9, 10.97], [-2.27, 5.39, 10.97], [-5.33, 1.73, 13.07], [-5.33, 5.55, 13.07], [-3.07, 1.84, 13.11], [-3.07, 5.44, 13.11], [-2.1, 0.0, 14.05], [-6.05, 0.0, 14.12], [-6.06, 3.64, 14.23], [-2.3, 3.64, 14.28], [-5.35, 0.0, 16.13], [-3.01, 0.0, 16.18], [-3.0, 3.64, 16.3], [-5.14, 3.64, 16.36], [-0.02, 1.8, 17.3], [-0.02, 5.48, 17.3], [-2.28, 1.91, 17.34], [-2.28, 5.37, 17.34], [-5.34, 1.74, 19.45], [-5.34, 5.55, 19.45], [-3.08, 1.84, 19.48], [-3.08, 5.44, 19.48], [-2.08, 7.28, 20.37], [-6.06, 7.28, 20.48], [-6.07, 3.64, 20.64], [-2.29, 3.64, 20.61], [-5.29, 7.28, 22.48], [-2.94, 0.0, 22.51], [-2.96, 3.64, 22.64], [-5.11, 3.63, 22.76], [-0.22, 1.82, 23.2], [-0.22, 5.45, 23.2], [-2.33, 1.91, 23.7], [-2.34, 5.38, 23.7], [-17.58, 1.73, 6.59], [-17.58, 5.56, 6.59], [-15.51, 1.82, 7.28], [-15.51, 5.46, 7.28], [-14.28, 7.28, 7.61], [-18.22, 0.0, 7.67], [-18.16, 3.65, 7.81], [-14.44, 3.64, 7.95], [-17.54, 0.0, 9.72], [-15.2, 0.0, 9.77], [-15.2, 3.64, 9.95], [-17.34, 3.64, 9.99], [-12.2, 1.79, 10.91], [-12.2, 5.5, 10.91], [-14.47, 1.9, 10.97], [-14.47, 5.39, 10.97], [-17.52, 1.73, 13.07], [-17.52, 5.55, 13.07], [-15.26, 1.84, 13.11], [-15.26, 5.44, 13.11], [-14.29, 0.0, 14.05], [-18.25, 0.0, 14.12], [-18.26, 3.64, 14.23], [-14.49, 3.64, 14.28], [-17.54, 0.0, 16.13], [-15.21, 0.0, 16.18], [-15.2, 3.64, 16.3], [-17.34, 3.64, 16.36], [-12.22, 1.8, 17.3], [-12.22, 5.48, 17.3], [-14.48, 1.91, 17.34], [-14.48, 5.37, 17.34], [-17.5, 1.74, 19.44], [-17.5, 5.54, 19.44], [-15.24, 1.85, 19.51], [-15.24, 5.43, 19.51], [-14.29, 7.28, 20.44], [-18.24, 7.28, 20.45], [-18.25, 3.64, 20.6], [-14.47, 3.64, 20.69], [-17.5, 7.28, 22.46], [-15.15, 0.0, 22.59], [-15.19, 3.64, 22.72], [-17.35, 3.64, 22.75], [-12.44, 1.82, 23.26], [-12.44, 5.46, 23.26], [-14.57, 1.91, 23.8], [-14.57, 5.38, 23.8], [-7.89, 1.83, 41.41], [-6.06, 0.0, 40.3], [-7.89, 0.0, 38.17], [-6.06, 1.82, 38.17], [-7.89, 1.82, 36.02], [-6.06, 0.0, 35.01], [-7.89, 1.82, 32.9], [-6.06, 0.0, 31.89], [-7.89, 0.0, 29.74], [-6.06, 1.82, 29.75], [-7.89, 1.83, 27.6], [-6.05, 0.01, 26.47], [-4.23, 1.83, 41.41], [-2.4, 0.0, 40.3], [-4.23, 0.0, 38.17], [-2.4, 1.82, 38.17], [-4.23, 1.82, 36.02], [-2.4, 0.0, 35.01], [-4.23, 1.82, 32.9], [-2.4, 0.0, 31.89], [-4.23, 0.0, 29.75], [-2.4, 1.82, 29.76], [-4.23, 1.82, 27.62], [-2.39, 0.0, 26.57], [-0.57, 1.83, 41.41], [-17.04, 0.0, 40.3], [-0.57, 0.0, 38.17], [-17.04, 1.82, 38.17], [-0.57, 1.82, 36.02], [-17.03, 0.0, 35.01], [-0.57, 1.82, 32.9], [-17.03, 0.0, 31.89], [-0.56, 0.0, 29.75], [-17.03, 1.82, 29.75], [-0.56, 1.82, 27.62], [-17.04, 0.0, 26.47], [-15.2, 1.83, 41.41], [-13.38, 0.0, 40.3], [-15.21, 0.0, 38.17], [-13.38, 1.82, 38.17], [-15.2, 1.82, 36.02], [-13.38, 0.0, 35.01], [-15.2, 1.82, 32.9], [-13.37, 0.0, 31.89], [-15.2, 0.0, 29.74], [-13.38, 1.82, 29.75], [-15.2, 1.83, 27.59], [-13.35, 0.0, 26.52], [-11.55, 1.83, 41.41], [-9.72, 0.0, 40.3], [-11.55, 0.0, 38.17], [-9.72, 1.82, 38.17], [-11.55, 1.82, 36.02], [-9.72, 0.0, 35.01], [-11.54, 1.82, 32.9], [-9.72, 0.0, 31.89], [-11.55, 0.0, 29.76], [-9.72, 1.82, 29.75], [-11.54, 1.82, 27.63], [-9.74, 0.0, 26.53], [-7.89, 5.47, 41.41], [-6.06, 3.65, 40.3], [-7.89, 3.64, 38.17], [-6.06, 5.47, 38.17], [-7.89, 5.47, 36.02], [-6.06, 3.65, 35.01], [-7.89, 5.47, 32.9], [-6.06, 3.65, 31.89], [-7.89, 3.65, 29.74], [-6.06, 5.47, 29.74], [-7.89, 5.47, 27.6], [-6.05, 3.65, 26.5], [-4.23, 5.47, 41.41], [-2.4, 3.65, 40.3], [-4.23, 3.64, 38.17], [-2.4, 5.47, 38.17], [-4.23, 5.47, 36.02], [-2.4, 3.65, 35.01], [-4.23, 5.47, 32.9], [-2.4, 3.65, 31.89], [-4.23, 3.65, 29.75], [-2.4, 5.47, 29.76], [-4.23, 5.47, 27.62], [-2.4, 3.65, 26.62], [-0.57, 5.47, 41.41], [-17.04, 3.65, 40.3], [-0.57, 3.64, 38.17], [-17.04, 5.47, 38.17], [-0.57, 5.47, 36.02], [-17.03, 3.65, 35.01], [-0.57, 5.47, 32.9], [-17.03, 3.65, 31.89], [-0.57, 3.65, 29.76], [-17.03, 5.47, 29.74], [-0.56, 5.47, 27.62], [-17.04, 3.65, 26.5], [-15.2, 5.47, 41.41], [-13.38, 3.65, 40.3], [-15.21, 3.64, 38.17], [-13.38, 5.47, 38.17], [-15.2, 5.47, 36.02], [-13.38, 3.65, 35.01], [-15.2, 5.47, 32.9], [-13.37, 3.65, 31.89], [-15.2, 3.65, 29.74], [-13.38, 5.47, 29.75], [-15.2, 5.47, 27.59], [-13.34, 3.65, 26.57], [-11.55, 5.47, 41.41], [-9.72, 3.65, 40.3], [-11.55, 3.64, 38.17], [-9.72, 5.47, 38.17], [-11.55, 5.47, 36.02], [-9.72, 3.65, 35.01], [-11.54, 5.47, 32.9], [-9.72, 3.65, 31.89], [-11.55, 3.65, 29.76], [-9.72, 5.47, 29.75], [-11.54, 5.47, 27.63], [-9.75, 3.65, 26.56]], "relaxed_positions_A": [[-11.49, 1.73, 6.59], [-11.48, 5.56, 6.59], [-9.41, 1.82, 7.28], [-9.41, 5.46, 7.28], [-8.18, 7.28, 7.61], [-12.12, 0.0, 7.67], [-12.06, 3.65, 7.81], [-8.34, 3.64, 7.95], [-11.44, 0.0, 9.72], [-9.1, 0.0, 9.77], [-9.1, 3.64, 9.95], [-11.24, 3.64, 9.99], [-6.1, 1.79, 10.91], [-6.1, 5.5, 10.91], [-8.37, 1.9, 10.97], [-8.37, 5.39, 10.97], [-11.43, 1.73, 13.07], [-11.43, 5.55, 13.07], [-9.17, 1.84, 13.11], [-9.17, 5.44, 13.11], [-8.19, 0.0, 14.05], [-12.15, 0.0, 14.12], [-12.16, 3.64, 14.23], [-8.4, 3.64, 14.28], [-11.44, 0.0, 16.13], [-9.11, 0.0, 16.18], [-9.1, 3.64, 16.3], [-11.24, 3.64, 16.36], [-6.12, 1.8, 17.3], [-6.12, 5.48, 17.3], [-8.38, 1.91, 17.34], [-8.38, 5.37, 17.34], [-11.43, 1.74, 19.47], [-11.43, 5.54, 19.47], [-9.16, 1.84, 19.5], [-9.16, 5.44, 19.51], [-8.2, 7.28, 20.44], [-12.15, 7.28, 20.5], [-12.14, 3.64, 20.68], [-8.42, 3.64, 20.69], [-11.41, 7.28, 22.52], [-9.04, 0.0, 22.62], [-9.05, 3.64, 22.75], [-11.22, 3.64, 22.85], [-6.27, 1.82, 23.26], [-6.27, 5.45, 23.26], [-8.38, 1.9, 23.8], [-8.38, 5.38, 23.8], [-5.39, 1.73, 6.59], [-5.38, 5.56, 6.59], [-3.31, 1.82, 7.28], [-3.31, 5.46, 7.28], [-2.08, 7.28, 7.61], [-6.02, 0.0, 7.67], [-5.96, 3.65, 7.81], [-2.25, 3.64, 7.95], [-5.34, 0.0, 9.72], [-3.0, 0.0, 9.77], [-3.0, 3.64, 9.95], [-5.14, 3.64, 9.99], [-0.01, 1.79, 10.91], [-0.01, 5.5, 10.91], [-2.27, 1.9, 10.97], [-2.27, 5.39, 10.97], [-5.33, 1.73, 13.07], [-5.33, 5.55, 13.07], [-3.07, 1.84, 13.11], [-3.07, 5.44, 13.11], [-2.1, 0.0, 14.05], [-6.05, 0.0, 14.12], [-6.06, 3.64, 14.23], [-2.3, 3.64, 14.28], [-5.35, 0.0, 16.13], [-3.01, 0.0, 16.18], [-3.0, 3.64, 16.3], [-5.14, 3.64, 16.36], [-0.02, 1.8, 17.3], [-0.02, 5.48, 17.3], [-2.28, 1.91, 17.34], [-2.28, 5.37, 17.34], [-5.34, 1.74, 19.45], [-5.34, 5.54, 19.45], [-3.08, 1.84, 19.48], [-3.08, 5.44, 19.48], [-2.08, 7.28, 20.37], [-6.06, 7.28, 20.48], [-6.08, 3.64, 20.63], [-2.3, 3.64, 20.6], [-5.3, 7.28, 22.48], [-2.94, 0.0, 22.51], [-2.96, 3.64, 22.64], [-5.12, 3.64, 22.75], [-0.21, 1.82, 23.22], [-0.21, 5.45, 23.22], [-2.34, 1.9, 23.71], [-2.34, 5.38, 23.71], [-17.58, 1.73, 6.59], [-17.58, 5.56, 6.59], [-15.51, 1.82, 7.28], [-15.51, 5.46, 7.28], [-14.28, 7.28, 7.61], [-18.22, 0.0, 7.67], [-18.16, 3.65, 7.81], [-14.44, 3.64, 7.95], [-17.54, 0.0, 9.72], [-15.2, 0.0, 9.77], [-15.2, 3.64, 9.95], [-17.34, 3.64, 9.99], [-12.2, 1.79, 10.91], [-12.2, 5.5, 10.91], [-14.47, 1.9, 10.97], [-14.47, 5.39, 10.97], [-17.52, 1.73, 13.07], [-17.52, 5.55, 13.07], [-15.26, 1.84, 13.11], [-15.26, 5.44, 13.11], [-14.29, 0.0, 14.05], [-18.25, 0.0, 14.12], [-18.26, 3.64, 14.23], [-14.49, 3.64, 14.28], [-17.54, 0.0, 16.13], [-15.21, 0.0, 16.18], [-15.2, 3.64, 16.3], [-17.34, 3.64, 16.36], [-12.22, 1.8, 17.3], [-12.22, 5.48, 17.3], [-14.48, 1.91, 17.34], [-14.48, 5.37, 17.34], [-17.5, 1.74, 19.43], [-17.5, 5.54, 19.43], [-15.24, 1.85, 19.51], [-15.24, 5.44, 19.51], [-14.29, 7.28, 20.44], [-18.24, 7.28, 20.45], [-18.26, 3.64, 20.6], [-14.48, 3.64, 20.69], [-17.51, 7.28, 22.47], [-15.16, 0.0, 22.6], [-15.19, 3.64, 22.71], [-17.35, 3.64, 22.75], [-12.43, 1.83, 23.27], [-12.43, 5.45, 23.27], [-14.57, 1.91, 23.8], [-14.57, 5.38, 23.8], [-7.89, 1.82, 41.44], [-6.06, 0.0, 40.34], [-7.89, 0.0, 38.2], [-6.06, 1.82, 38.2], [-7.89, 1.82, 36.05], [-6.06, 0.0, 35.04], [-7.89, 1.82, 32.93], [-6.06, 0.0, 31.92], [-7.89, 0.0, 29.76], [-6.06, 1.82, 29.75], [-7.89, 1.82, 27.61], [-6.05, 0.0, 26.48], [-4.23, 1.82, 41.44], [-2.4, 0.0, 40.34], [-4.23, 0.0, 38.2], [-2.4, 1.82, 38.2], [-4.23, 1.82, 36.05], [-2.4, 0.0, 35.04], [-4.23, 1.82, 32.93], [-2.4, 0.0, 31.92], [-4.23, 0.0, 29.78], [-2.4, 1.82, 29.77], [-4.23, 1.82, 27.64], [-2.39, 0.0, 26.59], [-0.57, 1.82, 41.44], [-17.04, 0.0, 40.34], [-0.57, 0.0, 38.2], [-17.04, 1.82, 38.2], [-0.57, 1.82, 36.05], [-17.04, 0.0, 35.04], [-0.57, 1.82, 32.93], [-17.03, 0.0, 31.92], [-0.56, 0.0, 29.78], [-17.03, 1.82, 29.76], [-0.56, 1.82, 27.64], [-17.05, 0.0, 26.48], [-15.21, 1.82, 41.44], [-13.38, 0.0, 40.34], [-15.21, 0.0, 38.2], [-13.38, 1.82, 38.2], [-15.21, 1.82, 36.05], [-13.38, 0.0, 35.04], [-15.2, 1.82, 32.93], [-13.37, 0.0, 31.92], [-15.2, 0.0, 29.76], [-13.38, 1.82, 29.76], [-15.2, 1.82, 27.6], [-13.34, 0.0, 26.53], [-11.55, 1.82, 41.44], [-9.72, 0.0, 40.34], [-11.55, 0.0, 38.2], [-9.72, 1.82, 38.2], [-11.55, 1.82, 36.05], [-9.72, 0.0, 35.04], [-11.55, 1.82, 32.93], [-9.72, 0.0, 31.92], [-11.55, 0.0, 29.79], [-9.71, 1.82, 29.76], [-11.54, 1.82, 27.65], [-9.75, 0.0, 26.54], [-7.89, 5.47, 41.44], [-6.06, 3.65, 40.34], [-7.89, 3.64, 38.2], [-6.06, 5.47, 38.2], [-7.89, 5.47, 36.05], [-6.06, 3.64, 35.04], [-7.89, 5.47, 32.93], [-6.06, 3.64, 31.92], [-7.89, 3.64, 29.76], [-6.06, 5.47, 29.76], [-7.89, 5.47, 27.61], [-6.05, 3.65, 26.51], [-4.23, 5.47, 41.44], [-2.4, 3.65, 40.34], [-4.23, 3.64, 38.2], [-2.4, 5.47, 38.2], [-4.23, 5.47, 36.05], [-2.4, 3.64, 35.04], [-4.23, 5.47, 32.93], [-2.4, 3.64, 31.92], [-4.23, 3.64, 29.78], [-2.4, 5.47, 29.77], [-4.23, 5.47, 27.64], [-2.4, 3.64, 26.63], [-0.57, 5.47, 41.44], [-17.04, 3.65, 40.34], [-0.57, 3.64, 38.2], [-17.04, 5.47, 38.2], [-0.57, 5.47, 36.05], [-17.04, 3.64, 35.04], [-0.57, 5.47, 32.93], [-17.03, 3.64, 31.92], [-0.56, 3.64, 29.78], [-17.03, 5.47, 29.76], [-0.56, 5.47, 27.64], [-17.05, 3.64, 26.51], [-15.21, 5.47, 41.44], [-13.38, 3.65, 40.34], [-15.21, 3.64, 38.2], [-13.38, 5.47, 38.2], [-15.21, 5.47, 36.05], [-13.38, 3.64, 35.04], [-15.2, 5.47, 32.93], [-13.37, 3.64, 31.92], [-15.2, 3.64, 29.76], [-13.38, 5.47, 29.76], [-15.2, 5.46, 27.6], [-13.33, 3.64, 26.58], [-11.55, 5.47, 41.44], [-9.72, 3.65, 40.34], [-11.55, 3.64, 38.2], [-9.72, 5.47, 38.2], [-11.55, 5.47, 36.05], [-9.72, 3.64, 35.04], [-11.55, 5.47, 32.93], [-9.72, 3.64, 31.92], [-11.55, 3.64, 29.79], [-9.71, 5.47, 29.76], [-11.54, 5.47, 27.65], [-9.76, 3.64, 26.58]], "largest_force_eV_per_A": 0.025}, "notes_on_the_results": {"warnings": ["ZrSiSe has few states at its Fermi level, which its faces, strain or doping can therefore move, and it's calculated without spin–orbit coupling."]}, "run_times": ["structure search with the learned potential PET-MAD and D3 (264 atoms): 370 s on 16 vCPUs (Intel Xeon).", "r²SCAN+rVV10 potentials and edges of a bulk crystal in our DFT code (16 atoms): 27 s on 16 vCPUs (AMD EPYC).", "HSE06 band edges of a bulk crystal in our DFT code (16 atoms): 15 s on 16 vCPUs (AMD EPYC).", "r²SCAN+rVV10 relaxation of a slab in our DFT code, 3 runs (120 to 264 atoms): 82 to 915 s each on 16 vCPUs (AMD EPYC, Intel Xeon).", "r²SCAN+rVV10 single point of a slab in our DFT code (264 atoms): 614 s on 60 vCPUs (AMD EPYC).", "r²SCAN+rVV10 single point of a slab in our DFT code, 2 runs (120 to 144 atoms): 134 to 276 s each on 16 vCPUs (AMD EPYC, Intel Xeon)."]}